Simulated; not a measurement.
{"material": "P6/mmm NdGa₂(0001) on Fm-3m CeO₂(111)", "family": "metals on semiconductors and insulators", "design": {"substrate": "CeO2", "film": "NdGa2", "fit": 1}, "method": "One abrupt interface between two stoichiometric slabs in vacuum, at 0 K, with the film strained to the substrate. Indices are on the axes of each space group's standard setting. Each crystal was relaxed beforehand in r²SCAN+rVV10 in VASP. The learned potential PET-MAD ranked its faces and endings, and with D3 chose the arrangement, and but for magnetic metals and some other magnets set the film's thinning and inner displacements and each slab's far face, which DFT holds as they are. r²SCAN+rVV10 in our DFT code (PAW, 480 eV, dipole correction) relaxed up to 6 Å on each side of the interface, and the same atoms of each slab alone, for up to three pairs of endings. The values are those of the pair with the highest work of separation less the cost of its two cuts, which is the potential's less what the bare slabs gain in DFT. Band edges are those of the unstrained bulk crystals in HSE06, plus any spin–orbit shift from r²SCAN in VASP, lined up by the atoms' potentials in each slab's middle, and followed to the interface along any field there.", "check_against_measurements": {"summary": "The barriers were compared with published measurements on 249 pairs, whatever face was measured and with a pair's two barriers related by its measured gap, and were 0.45 eV off for electrons and 0.53 for holes (root mean square), with the largest misses on wide gaps. Their differences between two substrates under one metal beat predicting none, though for electrons only narrowly without the gaps of over 5 eV, but those between two metals on one substrate didn't: they were 0.44 eV off against 0.38, though 70% of those measured at 0.2 eV or more had the right sign. The works were compared with those of 62 pairs, mostly from liquid drops on ceramics or glass and then raised by 28% (the median by which the solid metals' calculated surface energies exceed their liquids' measured surface tensions), and were 0.76 J/m² too high on average, most of all on nitrides, SiC and diamond, and their differences were worse than predicting none (1.04 against 0.54 J/m²). The dipole is unchecked. Where two metals' barriers were calculated to differ by 0.65 eV or more, the measured difference was typically a third of that, so a ranking of metals is the calculation's, and may not hold in real contacts. The 25 electron barriers that were calculated at 0.6 eV or less, with 1.5 eV or more for holes, were 0.5 eV too low on average. About a fifth of the library was added after this comparison: most of its magnets, ordered alloys and semimetals, every crystal of over 24 atoms, and those with Pr, Nd or a noble gas. Eleven electron barriers with those metals, seven of them Cr's, were then 0.77 eV off, or 0.43 without Cr on BN, which was 2.2 eV too low. Three more were stopped unfinished.", "properties": {"electron barrier": {"bar": "missed, with an error in a change of substrate of 0.63 eV, against a bar of 0.40 and 1.31 for predicting no change", "least_change_taken_as_resolved": "0.65 eV"}, "hole barrier": {"bar": "missed, with an error in a change of substrate of 0.80 eV, against a bar of 0.40 and 1.71 for predicting no change", "least_change_taken_as_resolved": "0.8 eV"}}, "failed": {"a barrier's change between two metals on one substrate": "an error of 0.44 eV, against a bar of 0.40 and 0.38 for predicting no change", "work of separation": "an error in a change of 1.04 J/m², against a bar of 0.45 and 0.54 for predicting no change"}}, "known_limit": "Against measurements of liquid metals on crystals with a gap, this method's works of separation did worse than predicting no change. They are those of ideal, clean faces, and can be many times the measured ones, above all on diamond, SiC and nitrides.", "warnings": ["The 4f electrons of Nd are held in the core, as for a trivalent atom, by pslibrary's PAW files with an added f projector that was set by agreement with VASP.", "Nothing tests how far the two crystals would react in time, or whether this interface could be grown. Other faces, endings or oxygen contents can give very different values."], "caution": "Some of these results are doubtful; see the notes after them.", "substrate": {"formula": "CeO2", "space_group": "Fm-3m", "lattice_lengths_A": [5.422, 5.422, 5.422], "face": "(111)", "cells_in_the_ending": 1, "outer_planes_before_relaxing": "O, Ce at 0.8 Å, O at 1.6 Å", "on_the_relaxed_bare_face": "each element's outermost atom lies at a depth of 0.0 Å for O and 0.8 Å for Ce", "hse06_gap_eV": 3.48, "r2scan_rvv10_gap_without_spin_orbit_coupling_eV": 2.23, "spin_orbit_coupling_included": true, "bare_ionisation_energy_eV": 7.22, "bare_electron_affinity_eV": 3.74}, "film": {"formula": "NdGa2", "space_group": "P6/mmm", "lattice_lengths_A": [4.232, 4.232, 4.293], "face": "(0001)", "cells_in_the_ending": 1, "outer_planes_before_relaxing": "Nd, Ga₂ at 2.1 Å", "on_the_relaxed_bare_face": "each element's outermost atom lies at a depth of 0.0 Å for Nd and 1.7 Å for Ga", "note": "The lattice lengths are the unstrained crystal's, and the bare levels the strained film's.", "bare_work_function_eV": 3.16}, "fit": "3 cells of NdGa₂(0001) on 4 of CeO₂(111), with [01-10] along [10-1], in 50.9 Å² and 99 atoms; the film is strained by +4.6% and +4.6% in the plane and −5.3% along its normal", "values": {"electron_barrier_eV": 0.72, "hole_barrier_eV": 2.76, "work_of_separation_J_per_m2": 2.1, "shortest_distance_across_A": 2.24, "interface_dipole_eV": -1.3}, "standard_errors": {"electron_barrier_eV": 0.2, "hole_barrier_eV": 0.2, "interface_dipole_eV": 0.2}, "definitions": {"electron_barrier_eV": "The substrate's conduction edge less the Fermi level.", "hole_barrier_eV": "The Fermi level less the substrate's valence edge.", "work_of_separation_J_per_m2": "The energy to part the interface into two relaxed slabs, with the film still strained.", "shortest_distance_across_A": "The shortest distance between an atom of the substrate and one of the film.", "interface_dipole_eV": "How far joining raises the film's levels against the substrate's, from where a common vacuum level puts them.", "standard_errors": "Rough allowances for tied endings, a field in a slab, charge in r²SCAN's bands or a semimetal's gap on the k-mesh. They aren't statistical, and leave out the method's own error."}, "search": ["the learned potential PET-MAD, with D3's dispersion, relaxed 32 placings of 2 pairs of endings, and has a work of separation of 2.54 J/m² for this one", "CeO₂ ends, before relaxing and in one cell of its face, in O, Ce at 0.8 Å, O at 1.6 Å", "NdGa₂ ends, before relaxing and in one cell of its face, in Nd, Ga₂ at 2.1 Å", "the potential has no spin, and was given La in place of Nd"], "other_endings": ["in the same DFT with NdGa₂ ending in Ga₂, Nd at 2.1 Å, which ranks 0.91 J/m² behind: electron barrier 0.76 eV, hole barrier 2.72 eV, dipole −0.50 eV and work of separation 1.23 J/m², with a bare work function of 4.00 eV for NdGa₂ and Ga–O nearest across (its joined cell's furthest atom, of Ga, moved 0.82 Å; less sure, for charge in r²SCAN's own bands)"], "bonding": "shortest distance across 2.24 Å (Nd–O, the film's atom first); contacts within 1.17 times their covalent radii and 0.7 Å of both atoms' shortest: Nd–O 11.8 per nm² at 2.24–2.65 Å", "structure": {"cell_A": [[7.668, 0.0, 0.0], [-3.834, 6.641, 0.0], [0.0, 0.0, 43.2]], "symbols": "O Ce O O Ce O O Ce O O Ce O O Ce O O Ce O O Ce O O Ce O O Ce O O Ce O O Ce O O Ce O O Ce O O Ce O O Ce O O Ce O O Ce O O Ce O O Ce O O Ce O O Ce O O Ce O O Ce O O Ce O Ga Ga Nd Ga Ga Nd Ga Ga Nd Ga Ga Nd Ga Ga Nd Ga Ga Nd Ga Ga Nd Ga Ga Nd Ga Ga Nd", "substrate_atoms": 72, "positions_from_the_learned_potential_A": [[0.0, 0.0, 6.78], [1.92, 1.11, 7.54], [0.0, 2.21, 8.34], [1.92, 1.11, 9.86], [-0.0, 2.22, 10.65], [3.83, 6.64, 11.43], [0.0, 2.21, 12.99], [-0.0, 0.0, 13.77], [1.92, 1.11, 14.56], [-0.0, 0.0, 16.12], [1.92, 1.11, 16.9], [0.0, 2.21, 17.69], [1.91, 1.11, 19.32], [0.0, 2.21, 20.0], [3.83, 6.6, 20.92], [0.01, 2.1, 22.63], [3.82, 6.53, 23.06], [2.1, 1.42, 24.77], [-1.91, 3.32, 6.78], [0.0, 4.43, 7.54], [-1.92, 5.54, 8.34], [0.0, 4.43, 9.86], [-1.92, 5.54, 10.65], [5.75, 3.32, 11.43], [-1.92, 5.53, 12.99], [5.75, 3.32, 13.77], [0.0, 4.43, 14.56], [5.75, 3.32, 16.12], [0.0, 4.43, 16.9], [-1.92, 5.53, 17.69], [0.0, 4.42, 19.29], [-1.91, 5.53, 19.98], [-1.88, 3.34, 20.95], [-1.9, 5.61, 22.57], [-1.88, 3.34, 23.16], [-0.0, 4.41, 24.35], [3.84, 0.0, 6.78], [5.75, 1.11, 7.54], [3.84, 2.21, 8.34], [5.75, 1.11, 9.86], [3.83, 2.22, 10.65], [0.0, 6.64, 11.43], [3.83, 2.21, 12.99], [3.83, 0.0, 13.77], [5.75, 1.11, 14.56], [3.83, 0.0, 16.12], [5.75, 1.11, 16.9], [3.83, 2.21, 17.69], [5.76, 1.11, 19.32], [3.83, 2.22, 20.0], [-0.0, 6.63, 20.91], [3.84, 2.18, 22.49], [3.83, 0.08, 23.11], [5.63, 1.42, 24.74], [1.92, 3.32, 6.78], [3.84, 4.43, 7.54], [1.92, 5.54, 8.34], [3.84, 4.43, 9.86], [1.92, 5.54, 10.65], [1.92, 3.32, 11.43], [1.92, 5.53, 12.99], [1.92, 3.32, 13.77], [3.83, 4.43, 14.56], [1.92, 3.32, 16.12], [3.83, 4.43, 16.9], [1.92, 5.53, 17.69], [3.84, 4.42, 19.31], [1.9, 5.53, 19.98], [1.89, 3.34, 20.95], [1.89, 5.61, 22.57], [1.89, 3.34, 23.16], [3.82, 4.26, 24.27], [-1.26, 3.15, 36.42], [-2.53, 5.36, 36.41], [0.03, 5.37, 34.71], [-1.25, 3.16, 32.56], [-2.53, 5.37, 32.56], [0.03, 5.34, 30.5], [-1.28, 3.17, 28.33], [-2.6, 5.4, 28.04], [0.03, 5.32, 26.41], [2.58, 5.36, 36.42], [5.14, 0.94, 36.41], [0.03, 0.94, 34.71], [2.58, 5.37, 32.56], [5.14, 0.94, 32.56], [0.02, 0.95, 30.46], [2.6, 5.39, 28.41], [5.14, 0.92, 28.44], [0.02, 1.24, 26.11], [2.58, 0.94, 36.42], [1.3, 3.15, 36.41], [3.86, 3.16, 34.71], [2.58, 0.94, 32.56], [1.3, 3.16, 32.56], [3.87, 3.18, 30.45], [2.55, 0.91, 28.6], [1.35, 3.15, 28.18], [3.86, 2.71, 26.04]], "relaxed_positions_A": [[0.0, 0.0, 6.78], [1.92, 1.11, 7.54], [0.0, 2.21, 8.34], [1.92, 1.11, 9.86], [-0.0, 2.22, 10.65], [3.83, 6.64, 11.43], [0.0, 2.21, 12.99], [0.0, 0.0, 13.77], [1.92, 1.11, 14.56], [0.0, 0.0, 16.12], [1.92, 1.11, 16.9], [0.0, 2.21, 17.69], [1.92, 1.12, 19.3], [0.0, 2.22, 20.02], [3.84, 6.61, 20.92], [0.02, 2.14, 22.59], [3.83, 6.56, 23.09], [2.07, 1.48, 24.71], [-1.91, 3.32, 6.78], [0.0, 4.43, 7.54], [-1.92, 5.54, 8.34], [0.0, 4.43, 9.86], [-1.92, 5.54, 10.65], [5.75, 3.32, 11.43], [-1.92, 5.53, 12.99], [5.75, 3.32, 13.77], [0.0, 4.43, 14.56], [5.75, 3.32, 16.12], [0.0, 4.43, 16.9], [-1.92, 5.53, 17.69], [0.0, 4.43, 19.27], [-1.9, 5.54, 20.01], [-1.88, 3.36, 20.93], [-1.91, 5.63, 22.59], [-1.88, 3.35, 23.18], [0.01, 4.48, 24.32], [3.84, 0.0, 6.78], [5.75, 1.11, 7.54], [3.84, 2.21, 8.34], [5.75, 1.11, 9.86], [3.83, 2.22, 10.65], [0.0, 6.64, 11.43], [3.83, 2.21, 12.99], [3.83, 0.0, 13.77], [5.75, 1.11, 14.56], [3.83, 0.0, 16.12], [5.75, 1.11, 16.9], [3.83, 2.21, 17.69], [5.76, 1.12, 19.3], [3.84, 2.23, 20.03], [0.0, 6.63, 20.91], [3.84, 2.19, 22.46], [3.84, 0.09, 23.14], [5.68, 1.47, 24.64], [1.92, 3.32, 6.78], [3.84, 4.43, 7.54], [1.92, 5.54, 8.34], [3.84, 4.43, 9.86], [1.92, 5.54, 10.65], [1.92, 3.32, 11.43], [1.92, 5.53, 12.99], [1.92, 3.32, 13.77], [3.83, 4.43, 14.56], [1.92, 3.32, 16.12], [3.83, 4.43, 16.9], [1.92, 5.53, 17.69], [3.84, 4.42, 19.29], [1.91, 5.54, 20.0], [1.89, 3.36, 20.93], [1.91, 5.62, 22.58], [1.9, 3.36, 23.17], [3.83, 4.24, 24.26], [-1.28, 3.08, 36.22], [-2.56, 5.3, 36.22], [0.0, 5.3, 34.51], [-1.28, 3.09, 32.37], [-2.56, 5.3, 32.37], [0.0, 5.27, 30.42], [-1.33, 3.09, 28.32], [-2.62, 5.35, 28.04], [-0.01, 5.18, 26.44], [2.55, 5.3, 36.22], [5.11, 0.87, 36.22], [0.0, 0.88, 34.51], [2.55, 5.3, 32.37], [5.11, 0.88, 32.37], [-0.02, 0.88, 30.39], [2.58, 5.32, 28.34], [5.1, 0.84, 28.3], [-0.0, 1.25, 26.14], [2.55, 0.87, 36.22], [1.27, 3.08, 36.22], [3.83, 3.09, 34.51], [2.55, 0.88, 32.37], [1.27, 3.09, 32.37], [3.84, 3.12, 30.39], [2.54, 0.84, 28.53], [1.33, 3.07, 28.23], [3.82, 2.72, 26.06]], "largest_force_eV_per_A": 0.042}, "notes_on_the_results": {"warnings": ["The Fermi level has reached r²SCAN's own conduction band, whose carriers hold it back, so the barriers are less sure. The edges are read just behind the relaxed atoms."]}, "run_times": ["structure search with the learned potential PET-MAD and D3 (99 atoms): 139 s on 16 vCPUs (AMD EPYC).", "r²SCAN+rVV10 potentials and edges of a bulk crystal in our DFT code (3 atoms): 14 s on 16 vCPUs (AMD EPYC).", "HSE06 band edges of a bulk crystal in our DFT code (3 atoms): 74 s on 16 vCPUs (AMD EPYC).", "r²SCAN+rVV10 relaxation of a slab in our DFT code, 5 runs (27 to 99 atoms): 236 to 6,043 s each on 16 vCPUs (AMD EPYC, Intel Xeon).", "r²SCAN+rVV10 single point of a slab in our DFT code, 5 runs (27 to 99 atoms): 77 to 11,515 s each on 16 vCPUs (AMD EPYC, Intel Xeon)."]}